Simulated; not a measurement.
{"material": "Fd-3m ZrW₂(110) on Fd-3m Ca₂Ta₂O₇(110)", "family": "metals on semiconductors and insulators", "design": {"substrate": "Ca2Ta2O7", "film": "ZrW2", "fit": 1}, "method": "One abrupt interface between two stoichiometric slabs in vacuum, at 0 K, with the film strained to the substrate. Indices are on the axes of each space group's standard setting. Each crystal was relaxed beforehand in r²SCAN+rVV10 in VASP. The learned potential PET-MAD ranked its faces and endings, and with D3 chose the arrangement, and but for magnetic metals and some other magnets set the film's thinning and inner displacements and each slab's far face, which DFT holds as they are. r²SCAN+rVV10 in our DFT code (PAW, 480 eV, dipole correction) relaxed up to 6 Å on each side of the interface, and the same atoms of each slab alone, for up to three pairs of endings. The values are those of the pair with the highest work of separation less the cost of its two cuts, which is the potential's less what the bare slabs gain in DFT. Band edges are those of the unstrained bulk crystals in HSE06, plus any spin–orbit shift from r²SCAN in VASP, lined up by the atoms' potentials in each slab's middle, and followed to the interface along any field there.", "check_against_measurements": {"summary": "The barriers were compared with published measurements on 249 pairs, whatever face was measured and with a pair's two barriers related by its measured gap, and were 0.45 eV off for electrons and 0.53 for holes (root mean square), with the largest misses on wide gaps. Their differences between two substrates under one metal beat predicting none, though for electrons only narrowly without the gaps of over 5 eV, but those between two metals on one substrate didn't: they were 0.44 eV off against 0.38, though 70% of those measured at 0.2 eV or more had the right sign. The works were compared with those of 62 pairs, mostly from liquid drops on ceramics or glass and then raised by 28% (the median by which the solid metals' calculated surface energies exceed their liquids' measured surface tensions), and were 0.76 J/m² too high on average, most of all on nitrides, SiC and diamond, and their differences were worse than predicting none (1.04 against 0.54 J/m²). The dipole is unchecked. Where two metals' barriers were calculated to differ by 0.65 eV or more, the measured difference was typically a third of that, so a ranking of metals is the calculation's, and may not hold in real contacts. The 25 electron barriers that were calculated at 0.6 eV or less, with 1.5 eV or more for holes, were 0.5 eV too low on average. About a fifth of the library was added after this comparison: most of its magnets, ordered alloys and semimetals, every crystal of over 24 atoms, and those with Pr, Nd or a noble gas. Eleven electron barriers with those metals, seven of them Cr's, were then 0.77 eV off, or 0.43 without Cr on BN, which was 2.2 eV too low. Three more were stopped unfinished.", "properties": {"electron barrier": {"bar": "missed, with an error in a change of substrate of 0.63 eV, against a bar of 0.40 and 1.31 for predicting no change", "least_change_taken_as_resolved": "0.65 eV"}, "hole barrier": {"bar": "missed, with an error in a change of substrate of 0.80 eV, against a bar of 0.40 and 1.71 for predicting no change", "least_change_taken_as_resolved": "0.8 eV"}}, "failed": {"a barrier's change between two metals on one substrate": "an error of 0.44 eV, against a bar of 0.40 and 0.38 for predicting no change", "work of separation": "an error in a change of 1.04 J/m², against a bar of 0.45 and 0.54 for predicting no change"}}, "known_limit": "Against measurements of liquid metals on crystals with a gap, this method's works of separation did worse than predicting no change. They are those of ideal, clean faces, and can be many times the measured ones, above all on diamond, SiC and nitrides. Our DFT code often warns that a k-mesh, which is shifted off Γ, lacks the crystal's symmetry. For 107 bulk crystals with that warning, the HSE06 gaps were within 0.1 eV of VASP's. Its effect on the slabs is untested.", "warnings": ["Nothing tests how far the two crystals would react in time, or whether this interface could be grown. Other faces, endings or oxygen contents can give very different values."], "caution": "Some of these results are doubtful; see the notes after them.", "substrate": {"formula": "Ca2Ta2O7", "space_group": "Fd-3m", "lattice_lengths_A": [10.412, 10.412, 10.412], "face": "(110)", "cells_in_the_ending": 1, "outer_planes_before_relaxing": "O₂, CaTa at 0.4 Å, O₂ at 0.8 Å, Ca₂Ta₂O₆ at 2.3 Å (the cut goes through a plane of O₄, and leaves it partly filled, with O₂)", "on_the_relaxed_bare_face": "each element's outermost atom lies at a depth of 0.0 Å for O, 0.5 Å for Ca and 0.5 Å for Ta", "hse06_gap_eV": 3.71, "r2scan_rvv10_gap_without_spin_orbit_coupling_eV": 2.78, "spin_orbit_coupling_included": true, "bare_ionisation_energy_eV": 6.14, "bare_electron_affinity_eV": 2.43}, "film": {"formula": "ZrW2", "space_group": "Fd-3m", "lattice_lengths_A": [7.607, 7.607, 7.607], "face": "(110)", "cells_in_the_ending": 1, "outer_planes_before_relaxing": "W, Zr₂W₂ at 1.3 Å, W₂ at 2.7 Å (the cut goes through a plane of W₂, and leaves it partly filled, with W)", "on_the_relaxed_bare_face": "each element's outermost atom lies at a depth of 0.0 Å for W and 1.1 Å for Zr", "note": "The lattice lengths are the unstrained crystal's, and the bare levels the strained film's.", "bare_work_function_eV": 4.15}, "fit": "2 cells of ZrW₂(110) on 1 of Ca₂Ta₂O₇(110), with [001] along [1-10], in 76.7 Å² and 170 atoms; the film is strained by −3.2% and −3.2% in the plane and +2.5% along its normal", "values": {"electron_barrier_eV": 1.43, "hole_barrier_eV": 2.28, "work_of_separation_J_per_m2": 1.84, "shortest_distance_across_A": 1.85, "interface_dipole_eV": 0.28}, "standard_errors": {}, "definitions": {"electron_barrier_eV": "The substrate's conduction edge less the Fermi level.", "hole_barrier_eV": "The Fermi level less the substrate's valence edge.", "work_of_separation_J_per_m2": "The energy to part the interface into two relaxed slabs, with the film still strained.", "shortest_distance_across_A": "The shortest distance between an atom of the substrate and one of the film.", "interface_dipole_eV": "How far joining raises the film's levels against the substrate's, from where a common vacuum level puts them."}, "search": ["the learned potential PET-MAD, with D3's dispersion, relaxed 30 placings of 3 pairs of endings, and has a work of separation of 1.70 J/m² for this one", "Ca₂Ta₂O₇ ends, before relaxing and in one cell of its face, in O₂, CaTa at 0.4 Å, O₂ at 0.8 Å, Ca₂Ta₂O₆ at 2.3 Å (the cut goes through a plane of O₄, and leaves it partly filled, with O₂)", "ZrW₂ ends, before relaxing and in one cell of its face, in W, Zr₂W₂ at 1.3 Å, W₂ at 2.7 Å (the cut goes through a plane of W₂, and leaves it partly filled, with W)"], "other_endings": ["in the same DFT with ZrW₂ ending in Zr₂W₂, W₂ at 1.3 Å, Zr₂W₂ at 2.7 Å, which ranks 0.20 J/m² behind: electron barrier 1.56 eV, hole barrier 2.15 eV, dipole +0.30 eV and work of separation 1.59 J/m², with a bare work function of 4.29 eV for ZrW₂ and W–O nearest across (its joined cell's furthest atom, of O, moved 1.13 Å)", "in the same DFT with ZrW₂ ending in W₂, Zr₂W₂ at 1.3 Å, W₂ at 2.7 Å, which ranks 0.39 J/m² behind: electron barrier 1.05 eV, hole barrier 2.66 eV, dipole +0.20 eV and work of separation 1.42 J/m², with a bare work function of 3.68 eV for ZrW₂ and W–O nearest across (its joined cell's furthest atom, of O, moved 0.57 Å)"], "bonding": "shortest distance across 1.85 Å (W–O, the film's atom first); contacts within 1.17 times their covalent radii and 0.7 Å of both atoms' shortest: W–O 9.1 per nm² at 1.85–2.37 Å, Zr–O 2.6 per nm² at 2.33–2.41 Å, Zr–Ta 1.3 per nm² at 2.80 Å, W–Ta 1.3 per nm² at 2.83 Å, Zr–Ca 1.3 per nm² at 3.47 Å, W–Ca 1.3 per nm² at 3.69 Å", "structure": {"cell_A": [[7.362, 0.0, 0.0], [0.0, 10.412, 0.0], [0.0, 0.0, 46.08]], "symbols": "O O Ca Ta O O Ca Ca Ta Ta O O O O O O O O O O Ca Ca Ta Ta O O O O Ca Ca Ta Ta O O O O O O O O O O Ca Ca Ta Ta O O O O Ca Ca Ta Ta O O O O O O O O O O Ca Ca Ta Ta O O O O Ca Ca Ta Ta O O O O O O O O O O Ca Ca Ta Ta O O O O Ca Ca Ta Ta O O O O O O O O Ca Ta O O W Zr Zr W W W W Zr Zr W W W W Zr Zr W W W W Zr Zr W W W W Zr Zr W W W W Zr Zr W W W W Zr Zr W W W W Zr Zr W W W W Zr Zr W W W W Zr Zr W W W", "substrate_atoms": 110, "positions_from_the_learned_potential_A": [[5.86, 2.85, 6.53], [1.5, 2.85, 6.53], [3.67, 3.96, 7.03], [7.36, 3.8, 7.02], [1.37, 5.4, 7.28], [6.0, 5.41, 7.28], [1.88, 1.3, 8.65], [5.48, 1.3, 8.65], [1.76, 6.42, 8.84], [5.6, 6.42, 8.84], [3.68, 2.78, 8.79], [7.36, 0.31, 8.98], [0.0, 7.27, 8.75], [3.68, 6.17, 8.44], [7.36, 3.28, 8.82], [3.68, 10.11, 8.78], [1.47, 5.22, 10.22], [2.26, 7.92, 9.99], [5.11, 7.92, 9.99], [5.89, 5.22, 10.22], [0.0, 9.18, 10.53], [3.68, 3.78, 10.75], [7.36, 3.82, 10.7], [3.68, 9.24, 10.4], [5.91, 2.67, 11.04], [5.1, 0.05, 11.06], [2.25, 0.04, 11.06], [1.45, 2.67, 11.04], [5.52, 6.51, 12.46], [1.84, 6.51, 12.46], [5.52, 1.3, 12.46], [1.84, 1.3, 12.46], [0.0, 7.81, 12.46], [3.68, 5.21, 12.46], [3.68, 2.01, 12.46], [0.0, 0.59, 12.46], [3.68, 8.4, 12.46], [0.0, 4.61, 12.46], [5.1, 0.0, 13.88], [5.94, 2.6, 13.88], [1.42, 2.6, 13.88], [2.26, 0.0, 13.88], [3.68, 3.9, 14.3], [0.0, 9.11, 14.3], [3.68, 9.11, 14.3], [0.0, 3.9, 14.3], [2.26, 7.81, 14.72], [1.42, 5.21, 14.72], [5.94, 5.21, 14.72], [5.1, 7.81, 14.72], [1.84, 1.3, 16.14], [5.52, 1.3, 16.14], [1.84, 6.51, 16.14], [5.52, 6.51, 16.14], [3.68, 2.6, 16.14], [0.0, 0.0, 16.14], [0.0, 7.21, 16.14], [3.68, 5.8, 16.14], [0.0, 3.2, 16.14], [3.68, 9.82, 16.14], [1.42, 5.21, 17.56], [2.26, 7.81, 17.56], [5.1, 7.81, 17.56], [5.94, 5.21, 17.56], [0.0, 9.11, 17.98], [3.68, 3.9, 17.98], [0.0, 3.9, 17.98], [3.68, 9.11, 17.98], [5.94, 2.6, 18.4], [5.1, 0.0, 18.4], [2.26, 0.0, 18.4], [1.42, 2.6, 18.4], [5.51, 6.57, 19.68], [1.86, 6.58, 19.75], [5.53, 1.28, 19.79], [1.85, 1.27, 19.76], [7.35, 7.88, 19.93], [3.69, 5.29, 19.77], [3.68, 2.0, 19.81], [0.0, 0.62, 19.82], [3.69, 8.49, 19.88], [7.32, 4.68, 19.82], [5.2, 0.02, 21.29], [5.9, 2.71, 21.14], [1.46, 2.7, 21.13], [2.16, 0.03, 21.27], [3.71, 3.84, 21.42], [7.36, 9.1, 21.71], [3.68, 9.23, 21.85], [0.05, 3.89, 21.61], [2.22, 7.94, 22.3], [1.42, 5.3, 22.06], [5.91, 5.21, 22.22], [5.09, 7.9, 22.39], [1.92, 1.37, 23.24], [5.34, 1.37, 23.43], [1.83, 6.49, 23.54], [5.6, 6.46, 23.56], [3.57, 2.75, 23.29], [0.08, 0.19, 24.2], [7.35, 7.27, 23.78], [3.68, 6.17, 23.96], [7.36, 2.9, 23.29], [3.66, 10.17, 23.43], [1.19, 4.95, 24.59], [5.91, 5.19, 25.1], [3.48, 3.93, 25.13], [7.18, 3.55, 25.2], [5.41, 2.65, 25.32], [1.6, 2.52, 25.84], [0.22, 6.37, 39.55], [2.89, 6.37, 38.35], [1.03, 8.97, 38.34], [5.65, 5.05, 38.49], [5.66, 7.69, 38.5], [3.87, 3.76, 37.15], [0.15, 6.37, 37.04], [6.58, 8.97, 35.71], [4.76, 6.37, 35.72], [2.02, 7.68, 35.7], [2.02, 5.06, 35.7], [0.15, 6.37, 34.33], [3.85, 3.77, 34.32], [2.92, 6.37, 32.95], [1.08, 3.77, 32.95], [5.68, 5.07, 32.95], [5.68, 7.67, 32.95], [3.85, 3.77, 31.57], [0.15, 6.37, 31.57], [6.56, 3.76, 30.2], [4.77, 6.37, 30.18], [2.01, 7.68, 30.19], [2.02, 5.07, 30.22], [0.18, 6.36, 28.81], [3.89, 3.79, 28.74], [2.92, 6.42, 27.57], [1.08, 3.68, 27.71], [5.67, 5.13, 27.39], [5.72, 7.74, 27.49], [0.39, 6.27, 26.12], [0.22, 1.16, 39.55], [2.89, 1.17, 38.35], [1.03, 3.76, 38.34], [5.65, 10.26, 38.49], [5.66, 2.48, 38.5], [3.87, 8.97, 37.15], [0.15, 1.16, 37.04], [6.58, 3.76, 35.71], [4.76, 1.16, 35.72], [2.02, 2.47, 35.7], [2.02, 10.26, 35.7], [0.15, 1.16, 34.33], [3.85, 8.97, 34.32], [2.92, 1.16, 32.95], [1.08, 8.97, 32.95], [5.68, 10.27, 32.95], [5.68, 2.46, 32.95], [3.84, 8.98, 31.59], [0.15, 1.16, 31.59], [6.6, 8.97, 30.19], [4.75, 1.17, 30.18], [2.02, 2.46, 30.22], [2.02, 10.26, 30.18], [0.15, 1.13, 28.86], [3.86, 8.97, 28.78], [2.84, 1.18, 27.48], [1.09, 8.95, 27.45], [5.67, 10.3, 27.49], [5.64, 2.45, 27.35], [0.25, 0.83, 25.95]], "relaxed_positions_A": [[5.86, 2.85, 6.53], [1.5, 2.85, 6.53], [3.67, 3.96, 7.03], [7.36, 3.8, 7.02], [1.37, 5.4, 7.28], [6.0, 5.41, 7.28], [1.88, 1.3, 8.65], [5.48, 1.3, 8.65], [1.76, 6.42, 8.84], [5.6, 6.42, 8.84], [3.68, 2.78, 8.79], [7.36, 0.31, 8.98], [0.0, 7.27, 8.75], [3.68, 6.17, 8.44], [7.36, 3.28, 8.82], [3.68, 10.11, 8.78], [1.47, 5.22, 10.22], [2.26, 7.92, 9.99], [5.11, 7.92, 9.99], [5.89, 5.22, 10.22], [0.0, 9.18, 10.53], [3.68, 3.78, 10.75], [7.36, 3.82, 10.7], [3.68, 9.24, 10.4], [5.91, 2.67, 11.04], [5.1, 0.05, 11.06], [2.25, 0.04, 11.06], [1.45, 2.67, 11.04], [5.52, 6.51, 12.46], [1.84, 6.51, 12.46], [5.52, 1.3, 12.46], [1.84, 1.3, 12.46], [0.0, 7.81, 12.46], [3.68, 5.21, 12.46], [3.68, 2.01, 12.46], [0.0, 0.59, 12.46], [3.68, 8.4, 12.46], [0.0, 4.61, 12.46], [5.1, 0.0, 13.88], [5.94, 2.6, 13.88], [1.42, 2.6, 13.88], [2.26, 0.0, 13.88], [3.68, 3.9, 14.3], [0.0, 9.11, 14.3], [3.68, 9.11, 14.3], [0.0, 3.9, 14.3], [2.26, 7.81, 14.72], [1.42, 5.21, 14.72], [5.94, 5.21, 14.72], [5.1, 7.81, 14.72], [1.84, 1.3, 16.14], [5.52, 1.3, 16.14], [1.84, 6.51, 16.14], [5.52, 6.51, 16.14], [3.68, 2.6, 16.14], [0.0, 0.0, 16.14], [0.0, 7.21, 16.14], [3.68, 5.8, 16.14], [0.0, 3.2, 16.14], [3.68, 9.82, 16.14], [1.42, 5.21, 17.56], [2.26, 7.81, 17.56], [5.1, 7.81, 17.56], [5.94, 5.21, 17.56], [0.0, 9.11, 17.98], [3.68, 3.9, 17.98], [0.0, 3.9, 17.98], [3.68, 9.11, 17.98], [5.94, 2.6, 18.4], [5.1, 0.0, 18.4], [2.26, 0.0, 18.4], [1.42, 2.6, 18.4], [5.52, 6.55, 19.78], [1.89, 6.63, 19.78], [5.53, 1.28, 19.8], [1.82, 1.32, 19.83], [7.35, 7.88, 19.93], [3.67, 5.31, 19.69], [3.69, 1.99, 19.8], [-0.01, 0.57, 19.81], [3.73, 8.48, 19.91], [7.37, 4.69, 19.77], [5.2, 0.01, 21.3], [5.9, 2.68, 21.13], [1.42, 2.69, 21.11], [2.17, 0.0, 21.26], [3.72, 3.92, 21.37], [7.37, 9.14, 21.69], [3.72, 9.24, 21.96], [-0.15, 4.08, 21.61], [2.22, 7.94, 22.31], [1.47, 5.33, 22.02], [5.87, 5.26, 21.99], [5.08, 8.12, 22.85], [1.89, 1.47, 23.12], [5.32, 1.43, 23.33], [1.78, 6.49, 23.5], [5.4, 6.99, 24.46], [3.58, 2.81, 23.22], [0.08, 0.21, 24.08], [7.39, 7.19, 24.0], [3.59, 6.23, 24.17], [7.32, 2.97, 23.26], [3.56, 10.3, 23.45], [1.27, 4.91, 24.59], [5.96, 5.15, 24.98], [3.5, 3.94, 25.01], [7.19, 3.51, 25.12], [5.37, 2.69, 25.26], [1.6, 2.43, 25.72], [0.22, 6.34, 39.5], [2.9, 6.35, 38.3], [1.04, 8.94, 38.28], [5.66, 5.02, 38.44], [5.66, 7.66, 38.45], [3.88, 3.74, 37.09], [0.16, 6.34, 36.98], [6.58, 8.94, 35.66], [4.76, 6.34, 35.66], [2.02, 7.65, 35.65], [2.03, 5.03, 35.64], [0.15, 6.34, 34.28], [3.85, 3.74, 34.26], [2.92, 6.34, 32.9], [1.08, 3.74, 32.9], [5.68, 5.04, 32.9], [5.68, 7.64, 32.9], [3.85, 3.74, 31.51], [0.16, 6.35, 31.5], [6.57, 3.74, 30.12], [4.76, 6.36, 30.09], [2.01, 7.65, 30.09], [2.03, 5.06, 30.13], [0.17, 6.36, 28.71], [3.88, 3.77, 28.67], [2.96, 6.44, 27.36], [1.08, 3.67, 27.62], [5.71, 5.09, 27.34], [5.6, 7.74, 27.18], [0.34, 6.2, 26.06], [0.22, 1.14, 39.5], [2.9, 1.14, 38.3], [1.04, 3.74, 38.28], [5.66, 10.23, 38.44], [5.66, 2.46, 38.45], [3.88, 8.94, 37.09], [0.16, 1.14, 36.98], [6.58, 3.74, 35.66], [4.76, 1.14, 35.66], [2.02, 2.45, 35.65], [2.03, 10.24, 35.64], [0.15, 1.14, 34.28], [3.85, 8.95, 34.26], [2.92, 1.14, 32.9], [1.08, 8.95, 32.9], [5.68, 10.25, 32.9], [5.68, 2.44, 32.9], [3.84, 8.95, 31.51], [0.17, 1.13, 31.52], [6.58, 8.94, 30.09], [4.76, 1.14, 30.11], [2.02, 2.44, 30.14], [2.02, 10.25, 30.1], [0.15, 1.11, 28.78], [3.82, 8.97, 28.67], [2.83, 1.17, 27.37], [1.04, 8.93, 27.34], [5.71, 10.26, 27.38], [5.66, 2.4, 27.26], [0.24, 0.82, 25.82]], "largest_force_eV_per_A": 0.046}, "notes_on_the_results": {"warnings": ["Ca₂Ta₂O₇'s bare levels, and so the dipole, are those of its partly filled plane, and may be far from a real surface's. So may the line-up, where the crystals hardly bond."]}, "run_times": ["structure search with the learned potential PET-MAD and D3 (170 atoms): 578 s on 16 vCPUs (AMD EPYC).", "r²SCAN+rVV10 potentials and edges of a bulk crystal in our DFT code (22 atoms): 8 s on 16 vCPUs (AMD EPYC).", "HSE06 band edges of a bulk crystal in our DFT code (22 atoms): 15 s on 60 vCPUs (Intel Xeon).", "r²SCAN+rVV10 relaxation of a slab in our DFT code, 8 runs (60 to 170 atoms): 56 to 2,540 s each on 16 vCPUs (Intel Xeon).", "r²SCAN+rVV10 single point of a slab in our DFT code, 3 runs (170 atoms): 235 to 367 s each on 60 vCPUs (AMD EPYC).", "r²SCAN+rVV10 single point of a slab in our DFT code, 4 runs (60 to 110 atoms): 61 to 163 s each on 16 vCPUs (Intel Xeon)."]}